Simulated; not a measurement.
{"material": "Fm-3m YSe(100) on F-43m InSb(100)", "family": "metals on semiconductors and insulators", "design": {"substrate": "InSb", "film": "YSe", "fit": 1}, "method": "One abrupt interface between two stoichiometric slabs in vacuum, at 0 K, with the film strained to the substrate. Indices are on the axes of each space group's standard setting. Each crystal was relaxed beforehand in r²SCAN+rVV10 in VASP. The learned potential PET-MAD ranked its faces and endings, and with D3 chose the arrangement, and but for magnetic metals and some other magnets set the film's thinning and inner displacements and each slab's far face, which DFT holds as they are. r²SCAN+rVV10 in our DFT code (PAW, 480 eV, dipole correction) relaxed up to 6 Å on each side of the interface, and the same atoms of each slab alone, for up to three pairs of endings. The values are those of the pair with the highest work of separation less the cost of its two cuts, which is the potential's less what the bare slabs gain in DFT. Band edges are those of the unstrained bulk crystals in HSE06, plus any spin–orbit shift from r²SCAN in VASP, lined up by the atoms' potentials in each slab's middle, and followed to the interface along any field there.", "check_against_measurements": {"summary": "The barriers were compared with published measurements on 249 pairs, whatever face was measured and with a pair's two barriers related by its measured gap, and were 0.45 eV off for electrons and 0.53 for holes (root mean square), with the largest misses on wide gaps. Their differences between two substrates under one metal beat predicting none, though for electrons only narrowly without the gaps of over 5 eV, but those between two metals on one substrate didn't: they were 0.44 eV off against 0.38, though 70% of those measured at 0.2 eV or more had the right sign. The works were compared with those of 62 pairs, mostly from liquid drops on ceramics or glass and then raised by 28% (the median by which the solid metals' calculated surface energies exceed their liquids' measured surface tensions), and were 0.76 J/m² too high on average, most of all on nitrides, SiC and diamond, and their differences were worse than predicting none (1.04 against 0.54 J/m²). The dipole is unchecked. Where two metals' barriers were calculated to differ by 0.65 eV or more, the measured difference was typically a third of that, so a ranking of metals is the calculation's, and may not hold in real contacts. The 25 electron barriers that were calculated at 0.6 eV or less, with 1.5 eV or more for holes, were 0.5 eV too low on average. About a fifth of the library was added after this comparison: most of its magnets, ordered alloys and semimetals, every crystal of over 24 atoms, and those with Pr, Nd or a noble gas. Eleven electron barriers with those metals, seven of them Cr's, were then 0.77 eV off, or 0.43 without Cr on BN, which was 2.2 eV too low. Three more were stopped unfinished.", "properties": {"electron barrier": {"bar": "missed, with an error in a change of substrate of 0.63 eV, against a bar of 0.40 and 1.31 for predicting no change", "least_change_taken_as_resolved": "0.65 eV"}, "hole barrier": {"bar": "missed, with an error in a change of substrate of 0.80 eV, against a bar of 0.40 and 1.71 for predicting no change", "least_change_taken_as_resolved": "0.8 eV"}}, "failed": {"a barrier's change between two metals on one substrate": "an error of 0.44 eV, against a bar of 0.40 and 0.38 for predicting no change", "work of separation": "an error in a change of 1.04 J/m², against a bar of 0.45 and 0.54 for predicting no change"}}, "known_limit": "Against measurements of liquid metals on crystals with a gap, this method's works of separation did worse than predicting no change. They are those of ideal, clean faces, and can be many times the measured ones, above all on diamond, SiC and nitrides. Our DFT code often warns that a k-mesh, which is shifted off Γ, lacks the crystal's symmetry. For 107 bulk crystals with that warning, the HSE06 gaps were within 0.1 eV of VASP's. Its effect on the slabs is untested.", "warnings": ["Nothing tests how far the two crystals would react in time, or whether this interface could be grown. Other faces, endings or oxygen contents can give very different values."], "caution": "Some of these results are doubtful; see the notes after them.", "substrate": {"formula": "InSb", "space_group": "F-43m", "lattice_lengths_A": [6.528, 6.528, 6.528], "face": "(100)", "cells_in_the_ending": 2, "outer_planes_before_relaxing": "In, Sb₂ at 1.6 Å", "on_the_relaxed_bare_face": "each element's outermost atom lies at a depth of 0.0 Å for In and 0.1 Å for Sb", "hse06_gap_eV": 0.09, "r2scan_rvv10_gap_without_spin_orbit_coupling_eV": 0.09, "spin_orbit_coupling_included": true, "bare_ionisation_energy_eV": 4.38, "bare_electron_affinity_eV": 4.29}, "film": {"formula": "YSe", "space_group": "Fm-3m", "lattice_lengths_A": [5.742, 5.742, 5.742], "face": "(100)", "cells_in_the_ending": 1, "outer_planes_before_relaxing": "YSe, YSe at 2.9 Å", "on_the_relaxed_bare_face": "each element's outermost atom lies at a depth of 0.0 Å for Se and 0.4 Å for Y", "note": "The lattice lengths are the unstrained crystal's, and the bare levels the strained film's.", "bare_work_function_eV": 2.64}, "fit": "5 cells of YSe(100) on 4 of InSb(100), with [031] along [01-1], in 85.2 Å² and 106 atoms; the film is strained by +1.7% and +1.7% in the plane and −0.2% along its normal", "values": {"electron_barrier_eV": -0.1, "hole_barrier_eV": 0.19, "work_of_separation_J_per_m2": 0.92, "shortest_distance_across_A": 2.99, "interface_dipole_eV": -1.54}, "standard_errors": {"electron_barrier_eV": 0.2, "hole_barrier_eV": 0.2, "interface_dipole_eV": 0.2}, "definitions": {"electron_barrier_eV": "The substrate's conduction edge less the Fermi level.", "hole_barrier_eV": "The Fermi level less the substrate's valence edge.", "work_of_separation_J_per_m2": "The energy to part the interface into two relaxed slabs, with the film still strained.", "shortest_distance_across_A": "The shortest distance between an atom of the substrate and one of the film.", "interface_dipole_eV": "How far joining raises the film's levels against the substrate's, from where a common vacuum level puts them.", "standard_errors": "Rough allowances for tied endings, a field in a slab, charge in r²SCAN's bands or a semimetal's gap on the k-mesh. They aren't statistical, and leave out the method's own error."}, "search": ["the learned potential PET-MAD, with D3's dispersion, relaxed 32 placings of 2 pairs of endings, and has a work of separation of 1.00 J/m² for this one", "InSb(100) is made neutral by a partly filled outer plane, and ends, before relaxing and in 2 cells of its face, in In, Sb₂ at 1.6 Å", "YSe ends, before relaxing and in one cell of its face, in YSe, YSe at 2.9 Å"], "other_endings": ["in the same DFT with InSb ending in Sb, In₂ at 1.6 Å, which ranks 0.22 J/m² behind: electron barrier −0.01 eV, hole barrier 0.10 eV, dipole −1.46 eV and work of separation 0.98 J/m², with a bare ionisation energy of 4.20 eV for InSb and Y–Sb nearest across (its joined cell's furthest atom, of Y, moved 1.37 Å; less sure, for a field in a slab, a negative barrier, a rearranged joined cell and a rearranged bare slab)"], "bonding": "shortest distance across 2.99 Å (Se–In, the film's atom first); contacts within 1.17 times their covalent radii and 0.7 Å of both atoms' shortest: Se–In 1.2 per nm² at 2.99 Å, Y–Sb 8.2 per nm² at 3.08–3.61 Å, Y–In 4.7 per nm² at 3.13–3.43 Å", "structure": {"cell_A": [[0.0, 9.231, 0.0], [-9.231, 0.0, 0.0], [0.0, 0.0, 48.0]], "symbols": "In Sb Sb In In Sb Sb In In Sb Sb In In Sb Sb In In Sb Sb In In Sb Sb In In Sb Sb In In Sb Sb In In Sb Sb In In Sb Sb In In Sb Sb In In Sb Sb In In Sb Sb In In Sb Sb In Y Se Y Se Y Se Y Se Y Se Y Se Y Se Y Se Y Se Y Se Y Se Y Se Y Se Y Se Y Se Y Se Y Se Y Se Y Se Y Se Y Se Y Se Y Se Y Se Y Se", "substrate_atoms": 56, "positions_from_the_learned_potential_A": [[-2.29, 6.9, 6.88], [-0.36, 2.31, 6.86], [-8.83, 6.92, 6.86], [-9.23, 9.23, 8.55], [-9.23, 4.61, 8.55], [-6.92, 4.6, 10.21], [-2.3, 4.63, 10.21], [-2.31, 6.92, 11.82], [-2.31, 2.31, 11.82], [-9.23, 2.31, 13.45], [-9.23, 6.92, 13.45], [-0.0, 0.0, 15.09], [0.0, 4.62, 15.09], [-6.92, 4.62, 16.72], [-2.31, 4.62, 16.72], [-6.92, 2.31, 18.35], [-2.31, 2.31, 18.35], [-0.0, 2.31, 19.98], [0.0, 6.92, 19.98], [-0.0, 0.0, 21.61], [0.0, 4.62, 21.61], [-6.95, 4.59, 23.24], [-2.32, 4.56, 23.31], [-7.04, 2.37, 25.0], [-6.94, 6.92, 24.84], [-0.22, 1.95, 26.5], [-9.21, 7.15, 26.49], [-1.32, 4.59, 26.88], [-6.9, 2.29, 6.88], [-4.98, 6.92, 6.86], [-4.21, 2.31, 6.86], [-4.61, 4.61, 8.55], [-4.61, 9.23, 8.55], [-2.3, 9.22, 10.21], [-6.92, 0.01, 10.21], [-6.92, 2.31, 11.82], [-6.92, 6.92, 11.82], [-4.62, 6.92, 13.45], [-4.62, 2.31, 13.45], [-4.62, 4.62, 15.09], [-4.62, 0.0, 15.09], [-2.31, 0.0, 16.72], [-6.92, 0.0, 16.72], [-2.31, 6.92, 18.35], [-6.92, 6.92, 18.35], [-4.62, 6.92, 19.98], [-4.62, 2.31, 19.98], [-4.62, 4.62, 21.61], [-4.62, 0.0, 21.61], [-2.31, 0.02, 23.14], [-6.9, 0.07, 23.28], [-2.32, 7.02, 24.8], [-2.67, 2.17, 24.92], [-4.59, 7.11, 26.52], [-4.75, 4.13, 26.4], [-4.83, 0.98, 26.55], [-3.26, 4.91, 40.77], [-0.49, 3.99, 41.14], [-0.49, 3.98, 38.19], [-3.26, 4.91, 38.06], [-3.26, 4.91, 35.27], [-0.49, 3.98, 35.27], [-0.49, 4.0, 32.5], [-3.29, 4.91, 32.3], [-3.5, 4.96, 29.14], [-0.43, 3.99, 29.72], [-8.8, 6.75, 40.77], [-6.03, 5.83, 41.14], [-6.03, 5.83, 38.19], [-8.8, 6.75, 38.06], [-8.8, 6.75, 35.27], [-6.03, 5.83, 35.27], [-6.06, 5.81, 32.46], [-8.82, 6.77, 32.38], [-8.89, 6.77, 29.46], [-6.23, 5.75, 29.63], [-1.41, 1.22, 40.77], [-7.88, 0.29, 41.14], [-7.88, 0.29, 38.19], [-1.42, 1.21, 38.06], [-1.42, 1.22, 35.27], [-7.88, 0.29, 35.27], [-7.86, 0.31, 32.45], [-1.4, 1.23, 32.32], [-1.28, 1.25, 29.34], [-7.8, 0.3, 29.59], [-6.95, 3.06, 40.77], [-4.18, 2.14, 41.14], [-4.18, 2.13, 38.19], [-6.95, 3.06, 38.06], [-6.96, 3.06, 35.27], [-4.19, 2.14, 35.27], [-4.19, 2.13, 32.45], [-6.95, 3.05, 32.36], [-6.87, 2.96, 28.42], [-4.12, 2.1, 29.61], [-5.11, 8.6, 40.77], [-2.34, 7.68, 41.14], [-2.34, 7.67, 38.19], [-5.11, 8.6, 38.06], [-5.11, 8.6, 35.27], [-2.34, 7.68, 35.27], [-2.35, 7.68, 32.46], [-5.11, 8.59, 32.32], [-5.12, 8.52, 29.25], [-2.35, 7.74, 29.61]], "relaxed_positions_A": [[-2.29, 6.9, 6.88], [-0.36, 2.31, 6.86], [-8.83, 6.92, 6.86], [-9.23, 9.23, 8.55], [-9.23, 4.61, 8.55], [-6.92, 4.6, 10.21], [-2.3, 4.63, 10.21], [-2.31, 6.92, 11.82], [-2.31, 2.31, 11.82], [-9.23, 2.31, 13.45], [-9.23, 6.92, 13.45], [0.0, 0.0, 15.09], [0.0, 4.62, 15.09], [-6.92, 4.62, 16.72], [-2.31, 4.62, 16.72], [-6.92, 2.31, 18.35], [-2.31, 2.31, 18.35], [0.0, 2.31, 19.98], [0.0, 6.92, 19.98], [0.0, 0.0, 21.61], [0.0, 4.62, 21.61], [-6.94, 4.59, 23.25], [-2.31, 4.55, 23.31], [-7.01, 2.33, 25.01], [-6.89, 6.92, 24.86], [-0.24, 1.94, 26.52], [-9.17, 7.15, 26.51], [-1.27, 4.6, 26.92], [-6.9, 2.29, 6.88], [-4.98, 6.92, 6.86], [-4.21, 2.31, 6.86], [-4.61, 4.61, 8.55], [-4.61, 9.23, 8.55], [-2.3, 9.22, 10.21], [-6.92, 0.01, 10.21], [-6.92, 2.31, 11.82], [-6.92, 6.92, 11.82], [-4.62, 6.92, 13.45], [-4.62, 2.31, 13.45], [-4.62, 4.62, 15.09], [-4.62, 0.0, 15.09], [-2.31, 0.0, 16.72], [-6.92, 0.0, 16.72], [-2.31, 6.92, 18.35], [-6.92, 6.92, 18.35], [-4.62, 6.92, 19.98], [-4.62, 2.31, 19.98], [-4.62, 4.62, 21.61], [-4.62, 0.0, 21.61], [-2.3, 0.03, 23.16], [-6.91, 0.04, 23.26], [-2.29, 7.01, 24.81], [-2.75, 2.18, 24.97], [-4.54, 7.09, 26.57], [-4.77, 4.14, 26.48], [-4.87, 0.98, 26.7], [-3.26, 4.92, 40.83], [-0.49, 3.99, 41.2], [-0.49, 3.99, 38.25], [-3.26, 4.92, 38.12], [-3.26, 4.92, 35.33], [-0.49, 3.99, 35.33], [-0.5, 4.02, 32.49], [-3.28, 4.92, 32.36], [-3.41, 4.94, 29.23], [-0.42, 4.0, 29.72], [-8.8, 6.76, 40.83], [-6.03, 5.84, 41.2], [-6.03, 5.84, 38.25], [-8.8, 6.76, 38.12], [-8.8, 6.76, 35.33], [-6.03, 5.84, 35.33], [-6.07, 5.84, 32.44], [-8.81, 6.78, 32.45], [-8.85, 6.79, 29.54], [-6.19, 5.74, 29.63], [-1.41, 1.22, 40.83], [-7.88, 0.3, 41.2], [-7.88, 0.3, 38.25], [-1.41, 1.22, 38.12], [-1.41, 1.22, 35.33], [-7.88, 0.3, 35.33], [-7.88, 0.28, 32.45], [-1.4, 1.23, 32.41], [-1.32, 1.25, 29.46], [-7.81, 0.34, 29.61], [-6.95, 3.07, 40.83], [-4.18, 2.15, 41.2], [-4.18, 2.14, 38.25], [-6.95, 3.07, 38.12], [-6.95, 3.07, 35.33], [-4.18, 2.15, 35.33], [-4.17, 2.11, 32.46], [-6.95, 3.06, 32.43], [-6.95, 2.95, 28.38], [-4.11, 2.15, 29.69], [-5.1, 8.61, 40.83], [-2.34, 7.69, 41.2], [-2.34, 7.68, 38.25], [-5.11, 8.61, 38.12], [-5.11, 8.61, 35.33], [-2.34, 7.69, 35.33], [-2.32, 7.7, 32.45], [-5.1, 8.59, 32.38], [-5.1, 8.57, 29.35], [-2.34, 7.72, 29.6]], "largest_force_eV_per_A": 0.024}, "notes_on_the_results": {"warnings": ["InSb's bare levels, and so the dipole, are those of its partly filled plane, and may be far from a real surface's. So may the line-up, where the crystals hardly bond.", "r²SCAN inverts InSb's bands, at least with spin–orbit coupling, so its shifts are those of its p and s levels at Γ, which were told apart once beforehand. Its edges are less sure for that.", "The Fermi level has reached r²SCAN's own conduction band, whose carriers hold it back, so the barriers are less sure. The edges are read just behind the relaxed atoms.", "A negative barrier's size isn't reliable, since the edges were corrected after the charge had settled, and the k-mesh misses the band's extremum. It means that there is little or no barrier, and that the other is about the gap.", "The joined cell has rearranged, moving an atom of Sb in InSb by 1.8 Å and an atom of Y in YSe by 1.2 Å, and another search could end elsewhere.", "Alone, the slab of InSb has rearranged, moving an atom of In by 1.4 Å. Its bare levels are that slab's, and the work is measured against it."]}, "run_times": ["structure search with the learned potential PET-MAD and D3 (106 atoms): 148 s on 16 vCPUs (Intel Xeon).", "r²SCAN+rVV10 potentials and edges of a bulk crystal in our DFT code (2 atoms): 5 s on 16 vCPUs (AMD EPYC).", "HSE06 band edges of a bulk crystal in our DFT code (2 atoms): 6 s on 16 vCPUs (AMD EPYC).", "r²SCAN+rVV10 relaxation of a slab in our DFT code, 5 runs (50 to 106 atoms): 29 to 218 s each on 16 vCPUs (AMD EPYC).", "r²SCAN+rVV10 single point of a slab in our DFT code, 5 runs (50 to 106 atoms): 30 to 324 s each on 16 vCPUs (AMD EPYC, Intel Xeon)."]}